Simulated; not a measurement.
{"series": "N replaced by 2 O, on bare cubic TaN(100)", "what_changes": "the coverage", "about": "These values are gathered from the members' own records, and the series may have further members that aren't given here. A pair of members is compared in the methods that have both. The methods disagree on it if two put it in opposite orders, each by more than any stated margin, and it's otherwise too close to tell if one is within that margin. Signs are counted likewise. A percentage is null where the mean size is within the margin. Agreement between methods doesn't show that they're right.", "quantities": [{"quantity": "the mean energy of N(surface) + 2 H₂O(g) → 2 O(surface) + NH₃(g) + 1/2 H₂(g), in eV"}, {"quantity": "the change of the work function, in eV", "methods_and_checks": ["r²SCAN+rVV10, on the lowest structures that a search on learned potentials and DFT's relaxations found. A mean or a change counts from the starting surface. RPBE and rev-vdW-DF2 are single points on the r²SCAN+rVV10 structures and lattice, and of those only rev-vdW-DF2 has dispersion. The cell keeps the untreated lattice, so a modified layer can be strained. Energies have no zero-point, thermal or spin–orbit terms, and none is a barrier. These values haven't been checked against measurements. A rebuilt layer's shift of levels depends on the structure that its search ended in, which all the methods share. In 76 such layers a second search moved it by a mean 22% (0.24 eV) in r²SCAN+rVV10, and by up to 2 eV, with a change of sign. It moved 78 plain overlayers' shifts by a mean 4%, and seven of those by 0.05 to 0.5 eV."], "members": [{"member": "1.3 per nm², or 1/8 for each (1×1) cell of the unreconstructed face", "note": "Its own record lists a doubt.", "RPBE": 0.76, "rev-vdW-DF2": 0.66}, {"member": "2.6 per nm², or 1/4 for each (1×1) cell of the unreconstructed face", "note": "Its own record lists a doubt.", "RPBE": 1.28, "rev-vdW-DF2": 1.16}, {"member": "5.2 per nm², or 1/2 for each (1×1) cell of the unreconstructed face", "note": "Its own record lists a doubt.", "RPBE": 1.83, "rev-vdW-DF2": 1.69}, {"member": "7.8 per nm², or 3/4 for each (1×1) cell of the unreconstructed face", "note": "Its own record lists a doubt.", "r²SCAN+rVV10": 1.74, "RPBE": 1.7, "rev-vdW-DF2": 1.56}, {"member": "10.4 per nm², or 1 for each (1×1) cell of the unreconstructed face", "note": "Its own record lists a doubt.", "r²SCAN+rVV10": 2.24, "RPBE": 2.16, "rev-vdW-DF2": 2.01}]}, {"quantity": "the energy to take off Ta(g), in eV", "methods_and_checks": ["r²SCAN+rVV10. Each value is one local removal from the lowest structure that a search found, with ligands from within 5 Å. What stays behind was only relaxed, so a value is an upper bound, and can jump by several eV between members with the atom that was within reach and how well its hole heals. All the methods share those structures, so their agreement doesn't make such a jump a trend in etching. None has been checked against a measurement. RPBE and rev-vdW-DF2 are single points on the r²SCAN+rVV10 structures and lattice, and of those only rev-vdW-DF2 has dispersion. The cell keeps the untreated lattice, so a modified layer can be strained. Energies have no zero-point, thermal or spin–orbit terms, and none is a barrier."], "members": [{"member": "1.3 per nm², or 1/8 for each (1×1) cell of the unreconstructed face", "note": "Bonds cut: 3 Ta–N and 1 Ta–O. Its own record lists a doubt.", "RPBE": 11.61, "rev-vdW-DF2": 12.97}, {"member": "2.6 per nm², or 1/4 for each (1×1) cell of the unreconstructed face", "note": "Bonds cut: 5 Ta–N and 1 Ta–O. Its own record lists a doubt.", "RPBE": 8.27, "rev-vdW-DF2": 9.42}, {"member": "5.2 per nm², or 1/2 for each (1×1) cell of the unreconstructed face", "note": "Bonds cut: 3 Ta–N and 3 Ta–O. Its own record lists a doubt.", "r²SCAN+rVV10": 12.2, "RPBE": 10.31, "rev-vdW-DF2": 11.98}]}, {"quantity": "the energy to take off TaO₂(g), in eV", "methods_and_checks": ["r²SCAN+rVV10. Each value is one local removal from the lowest structure that a search found, with ligands from within 5 Å. What stays behind was only relaxed, so a value is an upper bound, and can jump by several eV between members with the atom that was within reach and how well its hole heals. All the methods share those structures, so their agreement doesn't make such a jump a trend in etching. None has been checked against a measurement. RPBE and rev-vdW-DF2 are single points on the r²SCAN+rVV10 structures and lattice, and of those only rev-vdW-DF2 has dispersion. The cell keeps the untreated lattice, so a modified layer can be strained. Energies have no zero-point, thermal or spin–orbit terms, and none is a barrier."], "members": [{"member": "1.3 per nm², or 1/8 for each (1×1) cell of the unreconstructed face", "note": "Bonds cut: 5 Ta–N and 4 Ta–O. It had none of its 2 ligands, and took 2 from other atoms. With the rest in its lowest known form it would be 7.65 eV in r²SCAN+rVV10. Its own record lists a doubt.", "RPBE": 7.86, "rev-vdW-DF2": 9.55}, {"member": "2.6 per nm², or 1/4 for each (1×1) cell of the unreconstructed face", "note": "Bonds cut: 1 Ta–Ta, 3 Ta–N and 4 Ta–O. It had 1 of its 2 ligands, and took 1 from other atoms. Its own record lists a doubt.", "RPBE": 6.89, "rev-vdW-DF2": 8.75}, {"member": "5.2 per nm², or 1/2 for each (1×1) cell of the unreconstructed face", "note": "Bonds cut: 3 Ta–N and 3 Ta–O. It had 2 of its 2 ligands already. Its own record lists a doubt.", "r²SCAN+rVV10": 9.86, "RPBE": 7.34, "rev-vdW-DF2": 9.06}, {"member": "7.8 per nm², or 3/4 for each (1×1) cell of the unreconstructed face", "note": "Bonds cut: 5 Ta–O. It had 2 of its 2 ligands already. With the rest in its lowest known form it would be 8.15 eV in r²SCAN+rVV10, by a run with a doubt. Its own record lists a doubt.", "r²SCAN+rVV10": 8.73, "RPBE": 6.72, "rev-vdW-DF2": 8.07}, {"member": "10.4 per nm², or 1 for each (1×1) cell of the unreconstructed face", "note": "Bonds cut: 1 Ta–N and 4 Ta–O. It had 2 of its 2 ligands already. With the rest in its lowest known form it would be 6.62 eV in r²SCAN+rVV10, by a run with a doubt. Its own record lists a doubt.", "r²SCAN+rVV10": 7.15, "RPBE": 4.87, "rev-vdW-DF2": 6.45}]}, {"quantity": "the energy to take off NO(g), in eV", "methods_and_checks": ["r²SCAN+rVV10. Each value is one local removal from the lowest structure that a search found, with ligands from within 5 Å. What stays behind was only relaxed, so a value is an upper bound, and can jump by several eV between members with the atom that was within reach and how well its hole heals. All the methods share those structures, so their agreement doesn't make such a jump a trend in etching. None has been checked against a measurement. RPBE and rev-vdW-DF2 are single points on the r²SCAN+rVV10 structures and lattice, and of those only rev-vdW-DF2 has dispersion. The cell keeps the untreated lattice, so a modified layer can be strained. Energies have no zero-point, thermal or spin–orbit terms, and none is a barrier."], "members": [{"member": "1.3 per nm², or 1/8 for each (1×1) cell of the unreconstructed face", "note": "Bonds cut: 4 Ta–N and 2 Ta–O. It had none of its 1 ligand, and took 1 from other atoms. With the rest in its lowest known form it would be 8.57 eV in r²SCAN+rVV10, by a run with a doubt. Its own record lists a doubt.", "RPBE": 7.74, "rev-vdW-DF2": 8.56}, {"member": "2.6 per nm², or 1/4 for each (1×1) cell of the unreconstructed face", "note": "Bonds cut: 4 Ta–N and 2 Ta–O. It had none of its 1 ligand, and took 1 from other atoms. Its own record lists a doubt.", "RPBE": 6.7, "rev-vdW-DF2": 7.7}, {"member": "5.2 per nm², or 1/2 for each (1×1) cell of the unreconstructed face", "note": "Bonds cut: 3 Ta–O and 5 Ta–N. It had none of its 1 ligand, and took 1 from other atoms. Its own record lists a doubt.", "r²SCAN+rVV10": 8.86, "RPBE": 7.21, "rev-vdW-DF2": 8.38}, {"member": "7.8 per nm², or 3/4 for each (1×1) cell of the unreconstructed face", "note": "Bonds cut: 4 Ta–N and 2 Ta–O. It had none of its 1 ligand, and took 1 from other atoms. Its own record lists a doubt.", "r²SCAN+rVV10": 9.4, "RPBE": 8.08, "rev-vdW-DF2": 8.9}, {"member": "10.4 per nm², or 1 for each (1×1) cell of the unreconstructed face", "note": "Bonds cut: 4 Ta–N and 2 Ta–O. It had none of its 1 ligand, and took 1 from other atoms. Its own record lists a doubt.", "r²SCAN+rVV10": 9.29, "RPBE": 7.84, "rev-vdW-DF2": 8.64}]}, {"quantity": "the energy to take off TaO(g), in eV", "methods_and_checks": ["r²SCAN+rVV10. Each value is one local removal from the lowest structure that a search found, with ligands from within 5 Å. What stays behind was only relaxed, so a value is an upper bound, and can jump by several eV between members with the atom that was within reach and how well its hole heals. All the methods share those structures, so their agreement doesn't make such a jump a trend in etching. None has been checked against a measurement. RPBE and rev-vdW-DF2 are single points on the r²SCAN+rVV10 structures and lattice, and of those only rev-vdW-DF2 has dispersion. The cell keeps the untreated lattice, so a modified layer can be strained. Energies have no zero-point, thermal or spin–orbit terms, and none is a barrier."], "members": [{"member": "7.8 per nm², or 3/4 for each (1×1) cell of the unreconstructed face", "note": "Bonds cut: 3 Ta–N and 4 Ta–O. It had 1 of its 1 ligand, but by the net change it left 1 of those behind, and took 1 from other atoms. Its own record lists a doubt.", "r²SCAN+rVV10": 7.41, "RPBE": 5.89, "rev-vdW-DF2": 7.19}, {"member": "10.4 per nm², or 1 for each (1×1) cell of the unreconstructed face", "note": "Bonds cut: 4 Ta–O. It had 1 of its 1 ligand already. With the rest in its lowest known form it would be 7.50 eV in r²SCAN+rVV10, by a run with a doubt. Its own record lists a doubt.", "r²SCAN+rVV10": 8.82, "RPBE": 6.37, "rev-vdW-DF2": 8.09}], "agreement": {"margin": 0.03, "all methods": {"on_each_member's_sign": {"agree": 2, "disagree": 0}, "on_each_pair's_order": {"agree": 1, "disagree": 0}}, "RPBE against r²SCAN+rVV10": {"on_each_member's_sign": {"agree": 2, "disagree": 0}, "on_each_pair's_order": {"agree": 1, "disagree": 0}, "mean_difference": -1.99, "mean_absolute_difference_as_percent_of_the_mean_size": 24.5, "mean_absolute_difference_in_changes_between_members_as_percent_of_their_mean_size": 66.0}, "rev-vdW-DF2 against r²SCAN+rVV10": {"on_each_member's_sign": {"agree": 2, "disagree": 0}, "on_each_pair's_order": {"agree": 1, "disagree": 0}, "mean_difference": -0.475, "mean_absolute_difference_as_percent_of_the_mean_size": 5.9, "mean_absolute_difference_in_changes_between_members_as_percent_of_their_mean_size": 36.2}}}]}